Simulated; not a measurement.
{"formula": "Fr2Pb2Ge2O7", "space_group": "P-3m1", "property": "effective masses", "method": {"name": "r²SCAN without spin–orbit coupling or phonons, as the bare bands' conductivity masses, averaged over each edge's carriers at 300 K", "program": "The DFT code and BoltzTraP2 26.3.1"}, "notes": ["A carrier's mass is the harmonic mean over directions.", "The distance to the next band is the least at one k-point, among the states within 0.1 eV of the edge.", "Spin–orbit coupling on its heavy atoms can change the masses markedly.", "Coordinates of k are in the reciprocal axes of the conventional cell.", "The remaining notes are on the crystal's structure and ground state.", "Nearly all the compounds of Fr from which the hull is built are copies of like elements' compounds, so a missing competing phase is likelier than usual.", "The gap in r²SCAN is typically 20 to 30% too narrow, by our tests."], "caution": "Some of these results are doubtful; see the notes after them.", "structure": {"cell": {"a": 5.959, "c": 8.832}, "sites": [["Fr", "2d", "1/3", "2/3", 0.4032], ["Pb", "2d", "1/3", "2/3", 0.8852], ["Ge", "2c", 0, 0, 0.2007], ["O", "1a", 0, 0, 0], ["O", "6i", 0.1609, 0.8391, 0.7364]], "relaxed_in": "r²SCAN", "starting_structure": "a guess, made by putting other elements into another crystal's structure, with its cell estimated from like compounds, by learned potentials and a fit to DFT's volumes"}, "values": {"electron_mass_mₑ": 0.69, "electron_masses_by_direction_mₑ": {"in the ab plane": 0.52, "along c": 2.2}, "electron_density_of_states_mass_mₑ": 1.2, "effective_density_of_conduction_states_at_300_K_per_cm3": 3.5e+19, "conduction_bottom_at": "K", "distance_to_the_next_conduction_band_eV": 1.34, "hole_mass_mₑ": 5.3, "hole_masses_by_direction_mₑ": {"in the ab plane": 3.6, "along c": 46}, "hole_density_of_states_mass_mₑ": 16, "effective_density_of_valence_states_at_300_K_per_cm3": 1.7e+21, "valence_top_at": "near k = (0.23, 0.22, 0.47)", "distance_to_the_next_valence_band_eV": 0.0}, "ground_state": {"method": "r²SCAN", "program": "dft", "energy_above_hull_meV_per_atom": 0, "magnetic_order": "none"}, "notes_on_the_results": {"on_the_method": {"known_error": "We have no test on bands as narrow as its holes', whose masses depend strongly on the functional, and whose real carriers often hop as small polarons, while in our tests the electrons' masses of 12 semiconductors were 8% off HSE06's."}}, "run_times": {"this_property": ["r²SCAN single point with band energies, 2 runs (13 atoms, 36 k-points): 8 s (bands at 1 k-point) and 12 s (bands at 31 k-points) on 4 vCPUs.", "r²SCAN single point with band energies, 4 runs (13 atoms, 36 k-points): from 15 s to 52 s (both of those: bands at 320 k-points) on 16 vCPUs, summing to 1.7 min.", "BoltzTraP2, band interpolation and Boltzmann transport (13 atoms, 5 bands, 443 irreducible k-points): 7 s on 4 vCPUs (Intel Xeon).", "Together these used 29 vCPU-minutes."]}}